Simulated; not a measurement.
{"subject": "a clean grain boundary", "material": "WSi2 (C11b)", "boundary": "(411) twin boundary", "method": "Plane-wave PAW DFT in our DFT code, at 0 K, without vibrations or spin–orbit coupling. The cell is a periodic bicrystal of 96 atoms, with two equivalent boundaries about 13 Å apart. r²SCAN relaxed its atoms (to 0.01 eV/Å, from a shaken start in place of the program's test for saddles) and its third vector, with the other two held at r²SCAN's bulk lattice. The boundary's energy is the bicrystal's excess over the perfect crystal, on the same k-points in the plane. The work of separation is the energy to part one boundary into two faces in the same repeat, so it has no plastic work and no larger reconstruction. The faces are as the cut leaves them, and may keep part of the boundary. r²SCAN relaxed the faces on a coarser mesh, and their energy is on the bicrystal's. The values in PBEsol and RPBE are single points on r²SCAN's structures, scaled evenly to each method's own bulk volume. The bicrystal's mesh has 62 k-points, a Gaussian smearing of 0.15 eV is extrapolated to none, and the smooth cutoff's middle is 450 eV in r²SCAN, 450 eV in PBEsol and 450 eV in RPBE. The search for lower electronic states was on for these energies.", "search": "Potentials only proposed the structures. 1,222 trials, many with annealing, varied the grains' slide and the boundary's number of atoms, in repeats of up to 2 coincidence cells, at the crystal's own composition. Most ran on the learned potential NEP89, and the learned potential PET-MAD ranked the best. The first two searches, which were independent, ended on the same energy. r²SCAN relaxed 4 candidates, and this is the lowest that ended soundly, or the simplest within 0.003 J/m² plus 0.7% of it. The cut is the weakest that the potential found among 80 flat and wavy ones, with the two weakest compared in r²SCAN.", "lab_check": "Our energies of conducting compounds' boundaries have no lab check, as we found no usable measurement.", "our_tests": "These are of samples from all our crystals. Of 62 boundaries searched again, about three times as long and from other seeds, 4 fell by 3 to 5% in energy and no other by over 1%. In 30, grains 1.7 times as thick changed the energy by 1.3% on average (at most 6.5%), and the excess volume by 0.03 Å (10% of its mean). Relaxing 13 again, with no symmetry and the program's own tolerances and test for saddles, left 12 within 0.5%, while one grain of the other transformed. On six, VASP's r²SCAN was within 3% of our DFT code's in the work of separation, and in the energy within 4%, or 0.003 J/m² for a twin of 0.02.", "doubts": ["Its work of separation is an upper bound, as a larger repeat or a further search may find a weaker cut."], "geometry": {"relation": "The upper grain is the lower one turned by 180° about the boundary's normal.", "disorientation_deg": 30, "lower_grain's_directions": {"x": "[01-1]"}, "r²SCAN_lattice_constants_A": [3.212, 3.212, 7.804], "in_series": ["twins by 180° about the boundary's normal"]}, "boundary_energy_J_m2": {"r²SCAN": 2.009, "PBEsol": 2.018, "RPBE": 1.804}, "r²SCAN_form": {"about": "A bond joins unlike atoms within 3.27 Å, so any between like atoms go uncounted. An atom is disturbed if its nearest shells, of twelve or more atoms, lie, as a root mean square, over a tenth of the shortest bond from their places in either grain. A hole's radius is the distance from its middle to the nearest nucleus. Counts are for one boundary.", "excess_volume_A3_per_A2": 0.22, "repeat_in_coincidence_cells": 1, "repeat's_area_A2": 51.9, "the_boundary's_plane_is": "no mirror or glide plane", "disturbed_atoms_per_nm2": 46.2, "net_bonds_missing_per_nm2": 13.5, "bonds_cut_in_separation_per_nm2": 19.3, "shortest_distances_A": {"bicrystal": {"Si–Si": 2.25, "Si–W": 2.45, "W–W": 2.72}, "bulk": {"Si–Si": 2.58, "Si–W": 2.61, "W–W": 3.21}}, "roomiest_hole's_radius_A": {"bicrystal": 2.18, "bulk": 1.74}}, "r²SCAN_sites": {"about": "The 12 most disturbed of the boundary's unlike sites, and then the bulk's.", "columns": ["element", "height_over_the_boundary_A", "in_each_repeat", "bonds", "shortest_bond_A", "mean_bond_A", "voronoi_volume_A3"], "rows": [["Si", -0.17, 1, 3, 2.57, 2.63, 13.8], ["Si", 0.9, 1, 5, 2.45, 2.65, 14.6], ["W", -0.44, 1, 8, 2.45, 2.55, 13.5], ["Si", 0.44, 1, 4, 2.47, 2.55, 14.9], ["Si", -0.89, 1, 5, 2.5, 2.59, 14.1], ["W", 0.67, 1, 8, 2.54, 2.64, 15.0], ["Si", -0.58, 1, 4, 2.46, 2.7, 13.9], ["Si", 1.47, 1, 3, 2.46, 2.51, 12.7], ["W", -1.1, 1, 8, 2.5, 2.59, 15.0], ["Si", 1.45, 1, 5, 2.58, 2.72, 14.5], ["Si", -1.95, 1, 4, 2.48, 2.52, 12.6], ["Si", -1.48, 1, 4, 2.5, 2.57, 15.0], ["W", "bulk", null, 10, 2.61, 2.61, 13.4], ["Si", "bulk", null, 5, 2.61, 2.61, 13.4]]}, "r²SCAN_other_forms": [{"repeat_in_coincidence_cells": 1, "boundary_energy_J_m2": 2.049, "excess_volume_A3_per_A2": 0.23}, {"repeat_in_coincidence_cells": 1, "boundary_energy_J_m2": 2.104, "excess_volume_A3_per_A2": 0.29}], "r²SCAN_structure": {"about": "The relaxed bicrystal, in Cartesian Å. One boundary lies at z = 12.62, and the other at about 0.", "cell": [[8.439, 0.0, 0.0], [-1.775, 6.153, 0.0], [0.0, 0.0, 25.234]], "atoms": ["Si 4.08 2.03 0.44", "W 1.79 3.24 0.67", "Si -0.44 4.76 0.90", "W 2.96 6.01 1.43", "Si 2.24 0.82 1.45", "Si 5.38 5.08 1.47", "Si -0.06 1.81 1.91", "W 5.94 2.78 2.17", "Si 3.54 3.69 2.44", "Si 1.18 4.69 2.73", "W -1.25 5.69 3.03", "Si 6.53 0.51 3.24", "Si 4.12 1.40 3.44", "W 1.71 2.39 3.74", "Si -0.68 3.33 3.96", "Si 5.36 4.27 4.25", "W 2.96 5.25 4.52", "Si 2.33 0.07 4.78", "Si -0.08 1.02 5.05", "W 5.94 1.97 5.28", "Si 3.53 2.93 5.55", "Si 1.15 3.86 5.78", "W -1.27 4.84 6.06", "Si 4.75 5.80 6.33", "Si 4.16 0.58 6.57", "W 1.74 1.54 6.83", "Si -0.70 2.52 7.08", "Si 5.36 3.46 7.34", "W 2.95 4.41 7.62", "Si 0.55 5.39 7.85", "Si 8.35 0.17 8.12", "W 5.96 1.14 8.38", "Si 3.56 2.08 8.65", "Si 1.17 2.98 8.84", "W 7.15 4.01 9.16", "Si 4.71 4.97 9.46", "Si 2.41 5.94 9.72", "W 1.72 0.69 9.95", "Si 7.75 1.72 10.22", "Si 5.38 2.69 10.55", "Si 0.63 4.45 10.66", "W 2.95 3.54 10.68", "Si 6.40 5.52 11.14", "W 5.92 0.43 11.52", "Si 3.56 1.23 11.73", "Si 1.07 2.34 12.04", "W 7.31 3.44 12.18", "Si -0.01 5.78 12.44", "Si 2.59 4.12 13.05", "W 4.88 2.92 13.28", "Si 7.11 1.39 13.51", "W 3.71 0.14 14.05", "Si 4.42 5.33 14.07", "Si 1.28 1.07 14.09", "Si 6.72 4.34 14.53", "W 0.73 3.38 14.79", "Si 3.12 2.47 15.06", "Si 5.49 1.46 15.34", "W 7.92 0.47 15.65", "Si 0.13 5.65 15.86", "Si 2.54 4.75 16.06", "W 4.95 3.77 16.35", "Si 7.35 2.83 16.58", "Si 1.30 1.89 16.86", "W 3.70 0.90 17.14", "Si 4.33 6.08 17.39", "Si 6.74 5.13 17.66", "W 0.72 4.18 17.90", "Si 3.13 3.23 18.17", "Si 5.51 2.29 18.39", "W 7.93 1.31 18.68", "Si 1.91 0.35 18.94", "Si 2.51 5.57 19.19", "W 4.93 4.61 19.45", "Si 7.36 3.64 19.70", "Si 1.30 2.69 19.96", "W 3.71 1.74 20.24", "Si 6.12 0.77 20.47", "Si -1.68 5.98 20.73", "W 0.71 5.02 21.00", "Si 3.10 4.08 21.27", "Si 5.49 3.17 21.45", "W -0.49 2.14 21.77", "Si 1.95 1.18 22.07", "Si 4.26 0.21 22.34", "W 4.95 5.47 22.56", "Si -1.09 4.43 22.84", "Si 1.29 3.46 23.17", "Si 6.03 1.70 23.28", "W 3.71 2.61 23.30", "Si 0.27 0.63 23.76", "W 0.74 5.72 24.13", "Si 3.10 4.92 24.34", "Si 5.59 3.82 24.66", "W -0.65 2.71 24.80", "Si 6.67 0.37 25.06"]}, "run_times": ["search for the boundary's low forms, on the learned potential NEP89 (in LAMMPS) and the learned potential PET-MAD, 2 runs: 1,010 to 1,074 s each on 16 vCPUs (AMD EPYC).", "r²SCAN relaxation of the bulk, in our DFT code (3 atoms): 136 s on 16 vCPUs (AMD EPYC).", "r²SCAN relaxation of one form of the boundary, with single points of it and of the perfect crystal, in our DFT code, 3 runs (96 atoms): 243 to 259 s each on 16 vCPUs (AMD EPYC).", "r²SCAN relaxation of one form of the boundary, with single points of it and of the perfect crystal, in our DFT code (186 atoms): 363 s on 32 vCPUs (AMD EPYC).", "r²SCAN single points of the bicrystal and the perfect crystal, in our DFT code, 3 runs (96 atoms): 504 to 624 s each on 16 vCPUs (AMD EPYC).", "search for the weakest cut, on the learned potential PET-MAD (96 atoms): 130 s on 16 vCPUs (AMD EPYC).", "r²SCAN relaxation and single point of the cleaved cell, in our DFT code, 2 runs (96 atoms): 517 to 870 s each on 32 vCPUs (AMD EPYC).", "PBEsol relaxation of the bulk, in our DFT code (3 atoms): 106 s on 16 vCPUs (AMD EPYC).", "PBEsol single points of the bicrystal and the perfect crystal, in our DFT code (96 atoms): 355 s on 16 vCPUs (AMD EPYC).", "PBEsol single point of the cleaved cell, in our DFT code (96 atoms): 196 s on 32 vCPUs (AMD EPYC).", "RPBE relaxation of the bulk, in our DFT code (3 atoms): 105 s on 16 vCPUs (AMD EPYC).", "RPBE single points of the bicrystal and the perfect crystal, in our DFT code (96 atoms): 367 s on 16 vCPUs (AMD EPYC).", "RPBE single point of the cleaved cell, in our DFT code (96 atoms): 245 s on 32 vCPUs (AMD EPYC)."]}